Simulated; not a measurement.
{"formula": "V12MoRu3", "space_group": "P4/mmm", "property": "Bader charges", "method": {"name": "r²SCAN, with Bader's analysis of the density", "program": "our DFT code", "known_error": "In our tests on over 100 crystals, our DFT code's and VASP's mean charges of an element differed by 0.01 e in the median, and by about 0.3 e at most, in perchlorates, where our DFT code's match a calculation with all the electrons."}, "notes": ["Sites are numbered by element in the order of the structure's list, and are given only where an element's atoms differ by 0.05 e or more.", "A Bader charge is not an oxidation state: in a salt it's usually smaller, and in an alloy it also counts how the atoms share the space.", "Our own script averages the atoms' charges, and gives any maximum of the density on a bond between two like atoms of a non-metal or metalloid to those atoms.", "Electrons between the atoms, as in an electride, count as an atom's unless the density has a maximum there."], "structure": {"cell": {"a": 4.218, "c": 11.957}, "sites": [["V", "1a", 0, 0, 0], ["V", "1b", 0, 0, 0.5], ["V", "2g", 0, 0, 0.2524], ["V", "4i", 0, 0.5, 0.1266], ["V", "4i", 0, 0.5, 0.3758], ["Mo", "1c", 0.5, 0.5, 0], ["Ru", "1d", 0.5, 0.5, 0.5], ["Ru", "2h", 0.5, 0.5, 0.252]], "relaxed_in": "r²SCAN", "starting_structure": "a guess, made by putting other elements into another crystal's structure, and relaxing or resizing it with learned potentials"}, "values": {"mean_charges_e": {"V": 0.49, "Mo": -0.89, "Ru": -1.65}, "charges_of_unlike_sites_e": {"V1": 0.28, "V2": 0.33, "V3": 0.32, "V4": 0.51, "V5": 0.64}, "mean_basin_volumes_Å3": {"V": 11.4, "Mo": 18.1, "Ru": 19.3}}, "ground_state": {"method": "r²SCAN", "program": "our DFT code", "energy_above_hull_meV_per_atom": 13, "magnetic_order": "none"}, "run_times": {"this_property": ["Our DFT code, r²SCAN single point with Bader charges (16 atoms, 968 k-points): 18 s on 16 vCPUs (AMD EPYC)."]}}